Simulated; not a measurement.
{"material": "C2/m Ga₂O₃(100) on Pna2₁ BeSiN₂(100)", "family": "junctions of semiconductors and insulators", "design": {"substrate": "BeSiN2", "film": "Ga2O3", "fit": 1}, "method": "One abrupt interface between two stoichiometric slabs in vacuum, at 0 K, with the film strained to the substrate. Indices are on the axes of each space group's standard setting. Each crystal was relaxed beforehand in r²SCAN+rVV10 in VASP. The learned potential PET-MAD ranked its faces and endings, and with D3 chose the arrangement, and but for magnetic metals and some other magnets set the film's thinning and inner displacements and each slab's far face, which DFT holds as they are. r²SCAN+rVV10 in our DFT code (PAW, 480 eV, dipole correction) relaxed up to 6 Å on each side of the interface, and the same atoms of each slab alone, for up to three pairs of endings. The values are those of the pair with the highest work of separation less the cost of its two cuts, which is the potential's less what the bare slabs gain in DFT. Band edges are those of the unstrained bulk crystals in HSE06, plus any spin–orbit shift from r²SCAN in VASP, lined up by the atoms' potentials in each slab's middle, and followed to the interface along any field there.", "check_against_measurements": {"summary": "The valence offsets were compared with published measurements on 103 pairs, whatever face was measured, and the conduction offsets on 40, many of them derived from measured gaps. They were 0.91 and 0.93 eV off (root mean square). Half of the valence offsets were within 0.38 eV, but 19 missed by over 1 eV, and the worst by 3.9 eV. Sorted afterwards, those with a face that is said to be made neutral by a partly filled plane, or with a warning of a field, did no better than predicting no change, and those with a gap of over 6 eV were about 1.2 eV off. The work and the dipole are unchecked. About a fifth of the library was added after this comparison: most of its magnets, ordered alloys and semimetals, every crystal of over 24 atoms, and those with Pr, Nd or a noble gas.", "properties": {"valence offset": {"bar": "missed, with a mean error in a change of 0.92 eV, against a bar of 0.35 and 1.76 for predicting no change", "least_change_taken_as_resolved": "0.95 eV"}, "conduction offset": {"bar": "missed, with a mean error in a change of 0.70 eV, against a bar of 0.35 and 1.42 for predicting no change", "least_change_taken_as_resolved": "0.95 eV"}}}, "known_limit": "Our DFT code often warns that a k-mesh, which is shifted off Γ, lacks the crystal's symmetry. For 107 bulk crystals with that warning, the HSE06 gaps were within 0.1 eV of VASP's. Its effect on the slabs is untested.", "warnings": ["Nothing tests how far the two crystals would react in time, or whether this interface could be grown. Other faces, endings or oxygen contents can give very different values."], "caution": "Some of these results are doubtful; see the notes after them.", "substrate": {"formula": "BeSiN2", "space_group": "Pna2_1", "lattice_lengths_A": [4.969, 5.739, 4.672], "face": "(100)", "cells_in_the_ending": 1, "outer_planes_before_relaxing": "BeSiN₂, BeSiN₂ at 0.8 Å, BeSiN₂ at 2.5 Å", "on_the_relaxed_bare_face": "each element's outermost atom lies at a depth of 0.0 Å for N, 0.2 Å for Be and 0.2 Å for Si", "hse06_gap_eV": 6.5, "r2scan_rvv10_gap_without_spin_orbit_coupling_eV": 5.76, "spin_orbit_coupling_included": false, "bare_ionisation_energy_eV": 7.56, "bare_electron_affinity_eV": 1.06}, "film": {"formula": "Ga2O3", "space_group": "C2/m", "lattice_lengths_A": [12.235, 3.04, 5.807], "face": "(100)", "cells_in_the_ending": 1, "outer_planes_before_relaxing": "GaO₂, Ga at 1.0 Å, O₂ at 2.1 Å", "on_the_relaxed_bare_face": "each element's outermost atom lies at a depth of 0.0 Å for O and 0.3 Å for Ga", "note": "The lattice lengths are the unstrained crystal's, and the bare levels the strained film's.", "hse06_gap_eV": 4.17, "r2scan_rvv10_gap_without_spin_orbit_coupling_eV": 2.97, "spin_orbit_coupling_included": true, "bare_ionisation_energy_eV": 8.09, "bare_electron_affinity_eV": 3.92}, "fit": "3 cells of Ga₂O₃(100) on 2 of BeSiN₂(100), with [001] along [010], in 53.6 Å² and 232 atoms; the film is strained by +2.5% and −1.2% in the plane and −0.6% along its normal", "values": {"valence_offset_eV": -1.41, "conduction_offset_eV": -3.74, "work_of_separation_J_per_m2": 1.76, "shortest_distance_across_A": 1.69, "interface_dipole_eV": -0.88, "alignment": "staggered (type II), with the lower conduction edge in Ga₂O₃ and the higher valence edge in BeSiN₂"}, "standard_errors": {}, "definitions": {"valence_offset_eV": "The film's valence edge less the substrate's.", "conduction_offset_eV": "The film's conduction edge less the substrate's.", "work_of_separation_J_per_m2": "The energy to part the interface into two relaxed slabs, with the film still strained.", "shortest_distance_across_A": "The shortest distance between an atom of the substrate and one of the film.", "interface_dipole_eV": "How far joining raises the film's levels against the substrate's, from where a common vacuum level puts them."}, "search": ["the learned potential PET-MAD, with D3's dispersion, relaxed 32 placings, and has a work of separation of 1.77 J/m² for this one", "BeSiN₂ ends, before relaxing and in one cell of its face, in BeSiN₂, BeSiN₂ at 0.8 Å, BeSiN₂ at 2.5 Å", "Ga₂O₃ ends, before relaxing and in one cell of its face, in GaO₂, Ga at 1.0 Å, O₂ at 2.1 Å"], "other_endings": [], "bonding": "shortest distance across 1.69 Å (O–Si, the film's atom first); contacts within 1.17 times their covalent radii and 0.7 Å of both atoms' shortest: O–Si 3.7 per nm² at 1.69–1.72 Å, Ga–N 3.7 per nm² at 1.93–2.04 Å", "structure": {"cell_A": [[0.0, 5.739, 0.0], [-9.344, 0.0, 0.0], [0.0, 0.0, 53.76]], "symbols": "N Si Be N N Be Si N Si N Be N N Be Si N Si N Be N N Be Si N N Si Be N N Be Si N Si N Be N N Be Si N Si N Be N N Be Si N Si N Be N N Be Si N N Si Be N N Be Si N Si N Be N N Be Si N Si N Be N N Be Si N N Si Be N N Be Si N Si N Be N N Be Si N Si N Be N N Be Si N Si N Be N N Be Si N O O Ga Ga O O Ga Ga O O O O Ga Ga O O Ga Ga O O O O Ga Ga O O Ga Ga O O O O Ga Ga O O Ga Ga O O O O Ga Ga O O Ga Ga O O O O Ga Ga O O Ga Ga O O O O Ga Ga O O Ga Ga O O O O Ga Ga O O Ga Ga O O O O Ga Ga O O Ga Ga O O O O Ga Ga O O Ga Ga O O O O Ga Ga O O Ga Ga O O O O Ga Ga O O Ga Ga O O", "substrate_atoms": 112, "positions_from_the_learned_potential_A": [[-4.04, 5.06, 7.19], [-2.45, 2.17, 7.42], [-2.5, 5.04, 7.41], [-4.07, 2.18, 7.21], [-1.71, 3.61, 7.85], [-4.65, 0.68, 7.83], [-4.62, 3.68, 7.89], [-1.75, 0.73, 7.98], [-2.34, 0.71, 9.67], [-4.11, 3.6, 9.61], [-2.37, 3.6, 9.73], [-4.07, 0.72, 9.7], [-1.73, 5.03, 10.44], [-4.66, 2.16, 10.44], [-4.65, 5.02, 10.46], [-1.77, 2.14, 10.46], [-2.33, 2.15, 12.11], [-4.11, 5.0, 12.11], [-2.33, 5.02, 12.12], [-4.08, 2.17, 12.13], [-1.75, 3.57, 12.92], [-4.67, 0.72, 12.94], [-4.67, 3.59, 12.95], [-1.77, 0.74, 12.95], [-4.11, 3.6, 14.59], [-2.33, 0.72, 14.59], [-2.33, 3.59, 14.6], [-4.08, 0.7, 14.62], [-1.75, 5.04, 15.41], [-4.67, 2.15, 15.42], [-4.67, 5.02, 15.43], [-1.77, 2.13, 15.44], [-2.33, 2.15, 17.08], [-4.11, 5.0, 17.08], [-2.33, 5.02, 17.09], [-4.08, 2.17, 17.1], [-1.75, 3.57, 17.89], [-4.67, 0.72, 17.91], [-4.67, 3.59, 17.92], [-1.77, 0.74, 17.92], [-2.33, 0.71, 19.55], [-4.1, 3.6, 19.54], [-2.32, 3.58, 19.58], [-4.08, 0.71, 19.57], [-1.73, 5.03, 20.33], [-4.69, 2.19, 20.37], [-4.68, 5.02, 20.34], [-1.76, 2.11, 20.4], [-2.33, 2.15, 22.06], [-4.06, 5.06, 21.94], [-2.34, 5.0, 22.02], [-4.05, 2.25, 22.07], [-1.76, 3.57, 22.74], [-4.71, 0.78, 22.4], [-4.66, 3.71, 22.85], [-1.8, 0.67, 22.84], [-8.72, 5.06, 7.19], [-7.12, 2.17, 7.42], [-7.17, 5.04, 7.41], [-8.74, 2.18, 7.21], [-6.38, 3.61, 7.85], [-9.33, 0.68, 7.83], [-9.3, 3.68, 7.89], [-6.42, 0.73, 7.98], [-7.01, 0.71, 9.67], [-8.79, 3.6, 9.61], [-7.04, 3.6, 9.73], [-8.74, 0.72, 9.7], [-6.41, 5.03, 10.44], [-9.33, 2.16, 10.44], [-9.32, 5.02, 10.46], [-6.44, 2.14, 10.46], [-7.01, 2.15, 12.11], [-8.78, 5.0, 12.11], [-7.01, 5.02, 12.12], [-8.75, 2.17, 12.13], [-6.42, 3.57, 12.92], [-9.34, 0.72, 12.94], [-9.34, 3.59, 12.95], [-6.44, 0.74, 12.95], [-8.78, 3.6, 14.59], [-7.01, 0.72, 14.59], [-7.01, 3.59, 14.6], [-8.75, 0.7, 14.62], [-6.42, 5.04, 15.41], [-9.34, 2.15, 15.42], [-9.34, 5.02, 15.43], [-6.44, 2.13, 15.44], [-7.01, 2.15, 17.08], [-8.78, 5.0, 17.08], [-7.01, 5.02, 17.09], [-8.75, 2.17, 17.1], [-6.42, 3.57, 17.89], [-9.34, 0.72, 17.91], [-9.34, 3.59, 17.92], [-6.44, 0.74, 17.92], [-7.0, 0.73, 19.57], [-8.78, 3.6, 19.57], [-7.0, 3.57, 19.6], [-8.75, 0.71, 19.6], [-6.42, 5.03, 20.33], [-0.01, 2.17, 20.36], [-9.33, 5.02, 20.4], [-6.47, 2.12, 20.43], [-6.94, 2.14, 22.17], [-8.77, 5.07, 22.07], [-6.94, 5.03, 22.14], [-8.72, 2.22, 22.29], [-6.33, 3.6, 22.76], [-0.15, 0.79, 22.57], [-0.1, 3.71, 22.93], [-6.25, 0.69, 22.83], [-8.52, 5.72, 46.57], [-8.51, 3.26, 46.55], [-6.96, 4.49, 46.31], [-8.51, 1.62, 45.68], [-6.96, 1.6, 44.66], [-6.96, 4.51, 44.42], [-8.52, 4.48, 43.45], [-0.73, 1.71, 42.71], [-8.52, 2.88, 42.59], [-8.52, 0.33, 42.52], [-6.96, 1.49, 40.71], [-0.73, 4.66, 40.61], [-8.52, 0.1, 40.55], [-6.96, 3.06, 39.71], [-8.52, 3.02, 38.71], [-8.52, 0.24, 38.62], [-6.96, 0.2, 37.62], [-8.52, 3.17, 36.78], [-6.96, 4.35, 36.72], [-6.96, 1.77, 36.62], [-8.52, 2.93, 34.8], [-8.52, 0.36, 34.7], [-6.96, 1.54, 34.64], [-8.52, 4.5, 33.8], [-6.96, 4.46, 32.8], [-6.96, 1.68, 32.72], [-8.52, 1.64, 31.71], [-0.73, 4.61, 30.87], [-8.52, 0.05, 30.81], [-8.52, 3.21, 30.71], [-6.91, 4.36, 28.91], [-0.79, 1.81, 28.74], [-8.51, 2.94, 28.79], [-6.89, 0.2, 27.97], [-8.54, 0.16, 27.12], [-8.52, 3.2, 26.94], [-6.95, 3.25, 25.93], [-8.42, 0.23, 25.29], [-7.14, 1.65, 25.14], [-6.96, 4.85, 25.09], [-2.29, 5.72, 46.57], [-2.28, 3.26, 46.55], [-0.73, 4.49, 46.31], [-2.28, 1.62, 45.68], [-0.73, 1.6, 44.66], [-0.73, 4.51, 44.42], [-2.29, 4.48, 43.45], [-3.85, 1.71, 42.71], [-2.29, 2.88, 42.59], [-2.29, 0.33, 42.52], [-0.73, 1.49, 40.71], [-3.84, 4.66, 40.61], [-2.29, 0.1, 40.55], [-0.73, 3.06, 39.71], [-2.29, 3.02, 38.71], [-2.29, 0.24, 38.62], [-0.73, 0.2, 37.62], [-2.29, 3.17, 36.78], [-0.73, 4.35, 36.72], [-0.73, 1.77, 36.62], [-2.29, 2.93, 34.8], [-2.29, 0.36, 34.7], [-0.73, 1.54, 34.64], [-2.29, 4.5, 33.8], [-0.73, 4.46, 32.8], [-0.73, 1.68, 32.72], [-2.29, 1.64, 31.71], [-3.84, 4.61, 30.87], [-2.29, 0.05, 30.81], [-2.29, 3.21, 30.71], [-0.81, 4.37, 28.89], [-3.8, 1.78, 28.7], [-2.31, 3.01, 28.73], [-0.84, 0.19, 27.92], [-2.29, 0.07, 26.67], [-2.28, 3.08, 26.65], [-0.63, 3.02, 25.86], [-2.26, 0.56, 24.73], [-0.57, 1.35, 25.07], [-0.05, 4.24, 24.56], [-5.4, 5.72, 46.57], [-5.4, 3.26, 46.55], [-3.84, 4.49, 46.31], [-5.4, 1.62, 45.68], [-3.84, 1.6, 44.66], [-3.84, 4.51, 44.42], [-5.4, 4.48, 43.45], [-6.96, 1.71, 42.71], [-5.4, 2.88, 42.59], [-5.4, 0.33, 42.52], [-3.84, 1.49, 40.71], [-6.96, 4.66, 40.61], [-5.4, 0.1, 40.55], [-3.84, 3.06, 39.71], [-5.4, 3.02, 38.71], [-5.4, 0.24, 38.62], [-3.84, 0.2, 37.62], [-5.4, 3.17, 36.78], [-3.84, 4.35, 36.72], [-3.84, 1.77, 36.62], [-5.4, 2.93, 34.8], [-5.4, 0.36, 34.7], [-3.84, 1.54, 34.64], [-5.4, 4.5, 33.8], [-3.84, 4.46, 32.8], [-3.84, 1.68, 32.72], [-5.4, 1.64, 31.71], [-6.96, 4.61, 30.87], [-5.4, 0.05, 30.81], [-5.4, 3.21, 30.71], [-3.81, 4.39, 28.85], [-6.93, 1.81, 28.83], [-5.37, 2.97, 28.76], [-3.83, 0.19, 27.78], [-5.41, 0.22, 26.85], [-5.35, 3.15, 26.84], [-3.89, 3.0, 25.75], [-5.69, 0.46, 24.82], [-3.96, 1.34, 24.87], [-4.17, 4.19, 24.39]], "relaxed_positions_A": [[-4.04, 5.06, 7.19], [-2.45, 2.17, 7.42], [-2.5, 5.04, 7.41], [-4.07, 2.18, 7.21], [-1.71, 3.61, 7.85], [-4.65, 0.68, 7.83], [-4.62, 3.68, 7.89], [-1.75, 0.73, 7.98], [-2.34, 0.71, 9.67], [-4.11, 3.6, 9.61], [-2.37, 3.6, 9.73], [-4.07, 0.72, 9.7], [-1.73, 5.03, 10.44], [-4.66, 2.16, 10.44], [-4.65, 5.02, 10.46], [-1.77, 2.14, 10.46], [-2.33, 2.15, 12.11], [-4.11, 5.0, 12.11], [-2.33, 5.02, 12.12], [-4.08, 2.17, 12.13], [-1.75, 3.57, 12.92], [-4.67, 0.72, 12.94], [-4.67, 3.59, 12.95], [-1.77, 0.74, 12.95], [-4.11, 3.6, 14.59], [-2.33, 0.72, 14.59], [-2.33, 3.59, 14.6], [-4.08, 0.7, 14.62], [-1.75, 5.04, 15.41], [-4.67, 2.15, 15.42], [-4.67, 5.02, 15.43], [-1.77, 2.13, 15.44], [-2.33, 2.15, 17.08], [-4.11, 5.0, 17.08], [-2.33, 5.02, 17.09], [-4.08, 2.17, 17.1], [-1.75, 3.57, 17.89], [-4.67, 0.72, 17.91], [-4.67, 3.59, 17.92], [-1.77, 0.74, 17.92], [-2.33, 0.71, 19.56], [-4.1, 3.6, 19.55], [-2.32, 3.58, 19.57], [-4.08, 0.72, 19.58], [-1.73, 5.03, 20.34], [-4.7, 2.19, 20.38], [-4.68, 5.02, 20.35], [-1.76, 2.11, 20.41], [-2.33, 2.15, 22.07], [-4.06, 5.06, 21.96], [-2.34, 5.0, 22.02], [-4.06, 2.25, 22.08], [-1.77, 3.58, 22.76], [-4.71, 0.78, 22.43], [-4.66, 3.71, 22.87], [-1.81, 0.67, 22.85], [-8.72, 5.06, 7.19], [-7.12, 2.17, 7.42], [-7.17, 5.04, 7.41], [-8.74, 2.18, 7.21], [-6.38, 3.61, 7.85], [-9.33, 0.68, 7.83], [-9.3, 3.68, 7.89], [-6.42, 0.73, 7.98], [-7.01, 0.71, 9.67], [-8.79, 3.6, 9.61], [-7.04, 3.6, 9.73], [-8.74, 0.72, 9.7], [-6.41, 5.03, 10.44], [-9.33, 2.16, 10.44], [-9.32, 5.02, 10.46], [-6.44, 2.14, 10.46], [-7.01, 2.15, 12.11], [-8.78, 5.0, 12.11], [-7.01, 5.02, 12.12], [-8.75, 2.17, 12.13], [-6.42, 3.57, 12.92], [-9.34, 0.72, 12.94], [-9.34, 3.59, 12.95], [-6.44, 0.74, 12.95], [-8.78, 3.6, 14.59], [-7.01, 0.72, 14.59], [-7.01, 3.59, 14.6], [-8.75, 0.7, 14.62], [-6.42, 5.04, 15.41], [-9.34, 2.15, 15.42], [-9.34, 5.02, 15.43], [-6.44, 2.13, 15.44], [-7.01, 2.15, 17.08], [-8.78, 5.0, 17.08], [-7.01, 5.02, 17.09], [-8.75, 2.17, 17.1], [-6.42, 3.57, 17.89], [-9.34, 0.72, 17.91], [-9.34, 3.59, 17.92], [-6.44, 0.74, 17.92], [-7.0, 0.73, 19.58], [-8.78, 3.6, 19.58], [-7.0, 3.57, 19.6], [-8.75, 0.71, 19.61], [-6.42, 5.03, 20.35], [-0.01, 2.17, 20.37], [-9.33, 5.02, 20.41], [-6.47, 2.13, 20.45], [-6.94, 2.15, 22.19], [-8.77, 5.08, 22.08], [-6.94, 5.03, 22.14], [-8.72, 2.23, 22.29], [-6.34, 3.6, 22.79], [-0.16, 0.79, 22.59], [-0.1, 3.71, 22.95], [-6.24, 0.7, 22.86], [-8.53, 5.72, 46.6], [-8.53, 3.25, 46.58], [-6.97, 4.49, 46.33], [-8.53, 1.61, 45.71], [-6.97, 1.59, 44.68], [-6.97, 4.5, 44.45], [-8.53, 4.48, 43.47], [-0.75, 1.71, 42.74], [-8.53, 2.87, 42.62], [-8.53, 0.33, 42.54], [-6.97, 1.49, 40.74], [-0.74, 4.65, 40.63], [-8.53, 0.09, 40.58], [-6.97, 3.06, 39.74], [-8.53, 3.02, 38.73], [-8.53, 0.24, 38.65], [-6.97, 0.2, 37.64], [-8.53, 3.16, 36.81], [-6.97, 4.34, 36.75], [-6.97, 1.77, 36.64], [-8.53, 2.93, 34.83], [-8.53, 0.35, 34.73], [-6.97, 1.53, 34.67], [-8.53, 4.5, 33.83], [-6.97, 4.46, 32.83], [-6.97, 1.68, 32.74], [-8.53, 1.64, 31.74], [-0.74, 4.6, 30.9], [-8.53, 0.04, 30.84], [-8.53, 3.21, 30.74], [-6.93, 4.35, 28.95], [-0.81, 1.8, 28.79], [-8.53, 2.92, 28.81], [-6.9, 0.2, 27.99], [-8.56, 0.15, 27.16], [-8.54, 3.18, 26.97], [-6.97, 3.24, 25.96], [-8.44, 0.22, 25.33], [-7.16, 1.63, 25.18], [-6.97, 4.84, 25.14], [-2.3, 5.72, 46.6], [-2.3, 3.25, 46.58], [-0.74, 4.49, 46.33], [-2.3, 1.61, 45.71], [-0.74, 1.59, 44.68], [-0.74, 4.5, 44.45], [-2.3, 4.48, 43.47], [-3.86, 1.71, 42.74], [-2.3, 2.87, 42.62], [-2.3, 0.33, 42.54], [-0.74, 1.49, 40.74], [-3.86, 4.65, 40.63], [-2.3, 0.09, 40.58], [-0.74, 3.06, 39.74], [-2.3, 3.02, 38.73], [-2.3, 0.24, 38.65], [-0.74, 0.2, 37.64], [-2.3, 3.16, 36.81], [-0.74, 4.34, 36.75], [-0.74, 1.77, 36.64], [-2.3, 2.93, 34.83], [-2.3, 0.35, 34.73], [-0.74, 1.53, 34.67], [-2.3, 4.5, 33.83], [-0.74, 4.46, 32.83], [-0.74, 1.68, 32.74], [-2.3, 1.64, 31.74], [-3.86, 4.6, 30.9], [-2.3, 0.04, 30.84], [-2.3, 3.21, 30.74], [-0.83, 4.36, 28.93], [-3.81, 1.77, 28.74], [-2.32, 3.0, 28.74], [-0.86, 0.18, 27.94], [-2.3, 0.08, 26.72], [-2.3, 3.08, 26.69], [-0.65, 3.01, 25.88], [-2.28, 0.53, 24.72], [-0.59, 1.33, 25.1], [-0.06, 4.24, 24.59], [-5.42, 5.72, 46.6], [-5.41, 3.25, 46.58], [-3.86, 4.49, 46.33], [-5.41, 1.61, 45.71], [-3.86, 1.59, 44.68], [-3.86, 4.5, 44.45], [-5.42, 4.48, 43.47], [-6.98, 1.71, 42.74], [-5.42, 2.87, 42.62], [-5.42, 0.33, 42.54], [-3.86, 1.49, 40.74], [-6.97, 4.65, 40.63], [-5.42, 0.09, 40.58], [-3.86, 3.06, 39.74], [-5.42, 3.02, 38.73], [-5.42, 0.24, 38.65], [-3.86, 0.2, 37.64], [-5.42, 3.16, 36.81], [-3.86, 4.34, 36.75], [-3.86, 1.77, 36.64], [-5.42, 2.93, 34.83], [-5.42, 0.35, 34.73], [-3.86, 1.53, 34.67], [-5.42, 4.5, 33.83], [-3.86, 4.46, 32.83], [-3.86, 1.68, 32.74], [-5.42, 1.64, 31.74], [-6.97, 4.6, 30.9], [-5.42, 0.04, 30.84], [-5.42, 3.21, 30.74], [-3.82, 4.38, 28.89], [-6.94, 1.79, 28.88], [-5.39, 2.96, 28.77], [-3.85, 0.18, 27.8], [-5.42, 0.22, 26.9], [-5.37, 3.14, 26.87], [-3.9, 2.99, 25.78], [-5.71, 0.45, 24.81], [-3.97, 1.33, 24.91], [-4.17, 4.19, 24.42]], "largest_force_eV_per_A": 0.06}, "notes_on_the_results": {"warnings": ["Alone, the slab of BeSiN₂ has states deep in its gap, as a face that isn't fully reconstructed does. Its bare levels, the dipole and the work may therefore be far from a real surface's, and so may the line-up where the crystals hardly bond.", "The crystals have begun to react or mix, and the values include that. These atoms have lost at least half of their shortest bonds to their own crystal, and are bonded to the other: 1 O of Ga₂O₃ (from Ga to Si)."]}, "run_times": ["structure search with the learned potential PET-MAD and D3 (232 atoms): 700 s on 16 vCPUs (AMD EPYC).", "r²SCAN+rVV10 potentials and edges of a bulk crystal in our DFT code, 2 runs (10 to 16 atoms): 6 s each on 16 vCPUs (AMD EPYC).", "HSE06 band edges of a bulk crystal in our DFT code, 2 runs (10 to 16 atoms): 7 to 10 s each on 16 vCPUs (AMD EPYC).", "r²SCAN+rVV10 relaxation of a slab in our DFT code, 3 runs (112 to 232 atoms): 91 to 1,466 s each on 16 vCPUs (Intel Xeon).", "r²SCAN+rVV10 single point of a slab in our DFT code, 3 runs (112 to 232 atoms): 33 to 165 s each on 16 vCPUs (Intel Xeon)."]}